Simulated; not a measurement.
{"material": "amorphous Si₉₂Al₈ oxynitride with 33% N", "family": "silicate, aluminate and oxynitride glasses", "design": {"Al": 8, "Mg": 0, "Sr": 0, "La": 0, "Y": 0, "Sc": 0, "Ta": 0, "Ti": 0, "nitrogen": 33}, "nominal_atomic_percent": {"Si": 34.3, "Al": 2.98, "O": 42.02, "N": 20.7}, "method": "One small cell of this glass, which a learned potential quenched from the melt. r²SCAN in the DFT code relaxed the atoms without spin, in a cell whose volume the potential had set, and HSE06 was run on the result. A gap lies between a cell's highest filled and lowest empty levels at Γ, so tail and defect states count. The formation energy is from the elements' crystals and O₂ and N₂ molecules, with no correction. The quench is many orders of magnitude faster than any real melt's, and the glass has no hydrogen or pores, so a deposited film may be denser or lighter. This composition may crystallise, unmix or lose nitrogen when it is really melted.", "check_against_measurements": "None of these values has been checked against measurements.", "atoms_in_the_cell": {"Al": 2, "N": 16, "O": 33, "Si": 27}, "shows_crystalline_order": false, "formation_energy_ev_per_atom": -2.197, "r2scan_gap_ev": 2.64, "hse06_gap_ev": 3.581, "relaxation": {"converged": true, "steps": 5, "energy_change_ev": -0.105, "largest_force_left_ev_per_angstrom": 0.051}, "structure_from_the_learned_potential": {"cubic_cell_side_angstrom": 10.018, "positions_angstrom": {"Al": [[0.808, 0.159, 2.658], [1.608, 1.128, 9.657]], "N": [[3.407, 7.224, 7.99], [3.483, 9.114, 5.785], [7.825, 4.615, 4.422], [6.154, 0.035, 6.116], [3.043, 3.873, 3.354], [2.747, 3.091, 5.934], [0.275, 7.568, 9.339], [8.721, 6.752, 1.514], [1.022, 8.516, 6.854], [2.322, 0.969, 1.596], [4.569, 1.568, 7.234], [2.583, 6.92, 4.811], [6.265, 5.139, 2.135], [7.082, 2.523, 2.488], [9.949, 0.354, 9.176], [1.208, 5.817, 2.459]], "O": [[8.679, 2.399, 0.218], [7.972, 6.097, 8.923], [3.573, 9.043, 3.048], [0.079, 5.042, 0.008], [4.44, 5.743, 9.981], [5.053, 0.741, 1.739], [3.718, 8.682, 0.591], [5.959, 7.423, 1.319], [9.399, 3.869, 2.28], [7.118, 7.135, 3.726], [0.817, 1.147, 6.208], [7.26, 0.938, 8.467], [7.857, 2.032, 5.357], [3.821, 6.308, 2.494], [9.492, 1.209, 2.41], [0.625, 8.525, 2.191], [2.326, 2.321, 8.656], [4.162, 1.426, 4.481], [1.372, 2.028, 3.815], [6.941, 0.122, 3.603], [1.617, 3.367, 1.201], [7.486, 0.264, 0.927], [1.305, 9.457, 4.33], [5.411, 3.69, 4.475], [2.28, 9.576, 8.858], [8.85, 9.635, 5.409], [7.957, 6.61, 6.269], [9.561, 6.921, 4.155], [3.847, 4.309, 7.944], [5.089, 9.369, 8.582], [10.014, 3.534, 5.646], [7.816, 4.138, 7.075], [5.796, 5.908, 7.614]], "Si": [[8.144, 6.304, 4.683], [0.572, 4.594, 1.448], [0.653, 8.898, 8.562], [4.99, 6.076, 1.431], [2.607, 7.75, 6.521], [1.223, 2.505, 5.423], [7.462, 0.453, 5.116], [8.371, 3.543, 5.646], [7.154, 6.68, 2.15], [7.394, 5.673, 7.488], [2.213, 2.593, 2.489], [3.911, 3.076, 4.624], [3.688, 8.663, 8.993], [0.032, 7.095, 2.583], [8.38, 0.885, 9.675], [9.265, 6.454, 9.861], [3.707, 9.879, 1.693], [4.498, 0.485, 5.793], [5.876, 0.53, 7.757], [8.687, 2.494, 1.855], [2.789, 8.573, 4.323], [4.361, 5.767, 8.357], [2.642, 5.687, 3.408], [6.611, 0.873, 2.198], [3.368, 2.799, 7.542], [0.414, 9.656, 5.759], [6.601, 3.974, 3.342]]}}, "structure_relaxed_by_dft": {"cubic_cell_side_angstrom": 10.018, "positions_angstrom": {"Al": [[0.789, 0.142, 2.649], [1.576, 1.147, 9.65]], "N": [[3.41, 7.234, 7.988], [3.487, 9.124, 5.786], [7.826, 4.621, 4.426], [6.153, 0.042, 6.123], [3.049, 3.855, 3.337], [2.753, 3.091, 5.931], [0.269, 7.552, 9.332], [8.737, 6.712, 1.525], [1.018, 8.518, 6.85], [2.325, 0.957, 1.616], [4.561, 1.589, 7.232], [2.612, 6.912, 4.803], [6.265, 5.154, 2.155], [7.079, 2.513, 2.503], [9.937, 0.356, 9.187], [1.205, 5.798, 2.44]], "O": [[8.661, 2.416, 0.22], [7.961, 6.08, 8.934], [3.608, 9.021, 3.054], [0.073, 5.02, 9.998], [4.467, 5.76, 9.977], [5.061, 0.737, 1.747], [3.708, 8.692, 0.59], [5.996, 7.425, 1.325], [9.368, 3.885, 2.278], [7.129, 7.139, 3.732], [0.821, 1.147, 6.19], [7.254, 0.952, 8.475], [7.863, 2.026, 5.356], [3.825, 6.31, 2.487], [9.493, 1.21, 2.379], [0.633, 8.508, 2.19], [2.309, 2.334, 8.659], [4.19, 1.434, 4.469], [1.357, 2.027, 3.817], [6.953, 0.109, 3.605], [1.564, 3.328, 1.209], [7.487, 0.271, 0.935], [1.319, 9.454, 4.317], [5.396, 3.709, 4.482], [2.267, 9.589, 8.854], [8.86, 9.632, 5.403], [7.974, 6.602, 6.281], [9.579, 6.906, 4.168], [3.842, 4.319, 7.948], [5.064, 9.39, 8.578], [10.014, 3.548, 5.637], [7.818, 4.127, 7.076], [5.801, 5.907, 7.603]], "Si": [[8.146, 6.314, 4.696], [0.542, 4.585, 1.43], [0.636, 8.889, 8.569], [5.016, 6.095, 1.433], [2.6, 7.76, 6.524], [1.215, 2.516, 5.422], [7.467, 0.447, 5.119], [8.368, 3.539, 5.649], [7.175, 6.666, 2.167], [7.401, 5.662, 7.493], [2.189, 2.583, 2.494], [3.917, 3.077, 4.622], [3.669, 8.681, 8.99], [0.031, 7.084, 2.596], [8.374, 0.905, 9.682], [9.262, 6.436, 9.853], [3.718, 9.873, 1.701], [4.499, 0.507, 5.799], [5.873, 0.547, 7.763], [8.673, 2.504, 1.855], [2.812, 8.569, 4.324], [4.379, 5.776, 8.358], [2.638, 5.667, 3.368], [6.622, 0.869, 2.205], [3.36, 2.811, 7.551], [0.426, 9.655, 5.743], [6.6, 3.977, 3.351]]}}, "run_times": ["a learned potential's quench at 7 K/ps in LAMMPS, 4 melts to a run, 4 runs (397 to 400 atoms): 4,204 to 4,973 s each on 4 vCPUs (AMD EPYC).", "a learned potential's quench of 6 small cells in LAMMPS (78 atoms): 203 s on 4 vCPUs (AMD EPYC).", "r²SCAN relaxation, 6 runs (78 to 80 atoms): 21 to 48 s each on 16 vCPUs (Intel Xeon).", "r²SCAN single point, 6 runs (78 to 80 atoms): 9 to 20 s each on 16 vCPUs (Intel Xeon).", "HSE06 single point, 6 runs (78 to 80 atoms): 22 to 32 s each on 16 vCPUs (Intel Xeon)."]}